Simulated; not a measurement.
{"formula": "RhVSe4", "space_group": "Cm", "property": "Bader charges", "method": {"name": "r²SCAN+rVV10, with Bader's analysis of the density", "program": "our DFT code", "known_error": "In our tests on over 100 crystals, our DFT code's and VASP's mean charges of an element differed by 0.01 e in the median, and by about 0.3 e at most, in perchlorates, where our DFT code's match a calculation with all the electrons."}, "notes": ["Sites are numbered by element in the order of the structure's list, and are given only where an element's atoms differ by 0.05 e or more.", "A Bader charge is not an oxidation state: in a salt it's usually smaller, and in an alloy it also counts how the atoms share the space.", "Our own script averages the atoms' charges, and gives any maximum of the density on a bond between two like atoms of a non-metal or metalloid to those atoms.", "Electrons between the atoms, as in an electride, count as an atom's unless the density has a maximum there."], "values": {"mean_charges_e": {"Rh": 0.23, "V": 1.42, "Se": -0.41}, "charges_of_unlike_sites_e": {"Se1": -0.46, "Se2": -0.28, "Se3": -0.38, "Se4": -0.52}, "mean_basin_volumes_Å3": {"Rh": 14.8, "V": 9.3, "Se": 24.3}}, "structure": {"cell": {"a": 12.938, "b": 3.475, "c": 5.854, "beta": 112.71}, "sites": [["Rh", "2a", 0, 0, 0], ["V", "2a", 0.4925, 0, 0.5877], ["Se", "2a", 0.1032, 0, 0.4592], ["Se", "2a", 0.3919, 0, 0.1074], ["Se", "2a", 0.6364, 0, 0.9773], ["Se", "2a", 0.8568, 0, 0.5732]], "relaxed_in": "r²SCAN+rVV10", "starting_structure": "a guess, made by putting other elements into another crystal's structure, and relaxing or resizing it with learned potentials"}, "ground_state": {"method": "r²SCAN+rVV10", "program": "our DFT code", "energy_above_hull_meV_per_atom": 23, "magnetic_order": "none"}, "run_times": {"this_property": ["Our DFT code, r²SCAN+rVV10 single point with Bader charges (6 atoms, 784 k-points): 21 s on 16 vCPUs (AMD EPYC)."]}}